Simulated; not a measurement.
{"property": "local vibrational modes of a defect", "host": "4H-SiC", "formula": "SiC", "defect": "Ge on a site of Si paired with an interstitial H", "symbol": "Ge_Si–H_i", "charge": "+1", "space_group_of_the_host": "P6_3mc", "series": ["Local modes of an interstitial H paired with another defect, in 4H-SiC", "Local modes of Ge_Si–H_i in 4H-SiC, by charge", "Local modes of Ge_Si–H_i(+1) across hosts"], "method": "Every value is calculated by DFT, and not measured, in the plane-wave PAW program VASP 6.6.1, and is in the meta-GGA r²SCAN unless it's under another method's name. The cell has 96 sites, on the lattice of r²SCAN in our DFT code, with one mean-value k-point, a cutoff of 500 eV and the PAW files C_GW_new, Ge_d, H_GW and Si. Its charge has a uniform background, and its forces no correction for that. Each run began with a rough one in PBEsol, from neutral atoms, whose mismatch in charge can set off a BRMIX warning there. The form and spin that it starts from were the lowest at this charge in HSE06, in a search of many sites, shapes and spins in our DFT code, on an earlier build, in which this charge is stable for some Fermi levels. That leaves out states whose carrier spreads into the host's bands. Such a search misses a lower form in about 4% of cases. r²SCAN relaxed that start, and moved the light atom (H#1) by ±0.02 Å along three axes. The other force constants began as the perfect supercell's in r²SCAN, with guessed springs for new bonds. Those that a local mode needs were then calculated, by further moves along it, until at least 95% of it lay along calculated moves. That analysis is by our own code. To compare methods, the screened hybrid HSE06 and the GGAs PBEsol and RPBE were each set to relax the defect in that cell, and to move it there along the highest of those modes, up to three (only the highest of a degenerate set), allowing for a small change in their shape. All keep that one lattice. Each method's own would change its values. A stretch's anharmonic levels solve Schrödinger's equation on r²SCAN's curve along that mode alone. That leaves out its coupling to bends, rotation and the neighbours' own motion, which matters most for H between two atoms or in a strong hydrogen bond. There is no dispersion term, spin–orbit coupling, temperature or zero-point expansion of the lattice.", "lab_check": "For modes of H, r²SCAN passed a check against 43 measured lines, mostly stretches, in Si, Ge, III–V and II–VI compounds and oxides. Taking the anharmonic fundamental where one is given, it was 3.3% off on average and 12% at worst, and its changes between defects in one host were 15% off, with the right sign in all 61 that were over 3%. Ten of those stretches have only a harmonic value, which was 5% too high on average. With the same anharmonic shifts, HSE06 was about 4% off (mostly too high), PBEsol 6% (mostly too low) and RPBE 3%. Over both H and heavier atoms, 45 isotope shifts were 4.6% off. Most of the measured lines were read in abstracts, reviews and tables, and no mode in a gap of the host's bands was among them.", "known_error": "In 95 defects in oxides, nitrides and other crystals with wide gaps, a cell of about twice this size changed local modes by 0.5% on average and 2.6% at most, but for one that relaxed otherwise. A 2×2×2 k-mesh changed those of about 120 defects by 0.2% on average and 3% at most. Harder PAW files at 950 eV changed 115 defects' modes by 0.5% on average and 7% at most. Moving every atom changed three defects' by at most 0.2%. A mode near a band's edge can count as local in one cell and not in another, and one can be missed if it's weakly localised, above all in a gap, or if it lies mostly on a displaced neighbour. Under 1,000 cm⁻¹ HSE06's values, which come from its forces, are now and then rough. ", "definitions": "A local mode here lies outside the perfect crystal's phonon bands (over 1% above their top, or in a gap and 2.5% clear of them), and has at least 30% of its kinetic energy on the light atoms and their neighbours. The defect's other atoms may have modes of their own, which are given apart, and only where they were calculated and lie over 2% above the bands. The point group is that of the atoms within about 3 Å of the defect, to 0.05 Å. Modes that it makes degenerate are given as one, at their mean, since the cell's shape and its k-points can split them, and can lower the point group too. Wavenumbers are harmonic unless they're called anharmonic, and are for each element's commonest isotope. Whether a mode shows in infrared absorption or Raman scattering isn't calculated. A light atom's force constants and own wavenumbers are with every other atom held, along its three principal axes, and aren't lines of a spectrum. Its quartiles are those of the wavenumbers among which its kinetic energy along that axis is shared once all atoms move. Inside the host's bands these are rough, since they rest mostly on the perfect crystal's force constants, and are no sharp lines. A small v is a vacancy.", "structure_in_r²SCAN": {"shape": "One H lies between the sites, with 1 C at 1.11 Å. One Ge lies on a 4-fold site of Si, with 4 C at 1.93 to 2.03 Å. Those two atoms are 3.11 Å apart.", "point_group": "Cs", "atoms_Å": {"H#1": "0.000 0.000 0.000", "C#2": "0.005 -0.915 0.633", "Si#3": "0.007 -1.090 -1.410", "Ge#4": "0.005 -2.847 1.252"}, "largest_force_left_eV/Å": 0.004}, "electrons_in_r²SCAN": {"net_spin_μB": 0, "least_gap_within_one_spin_at_the_k_point_eV": 3.09, "energies_of_other_net_spins_above_it_unrelaxed_eV": {"2 μB": 3.06}}, "top_of_the_host's_phonon_bands_in_r²SCAN": "956 cm⁻¹, from the force constants of a perfect cell of 160 sites. Those lack the long-range field of the longest longitudinal optical waves, which may lie higher, or in a gap. Without that field a gap among the optical bands can also close, and a mode in it then isn't listed.", "local_modes": [{"r²SCAN_wavenumber_cm⁻¹": 2742, "degeneracy": 1, "lies": "187% above the host's phonon bands", "motion": "It mainly stretches C#2–H#1.", "shares_of_its_kinetic_energy": {"H#1": 0.92, "C#2": 0.08}, "moves_for_a_longest_of_1": {"H#1": "0.00 0.85 -0.52", "C#2": "0.00 -0.07 0.05"}, "changes_of_bonds_with_those_moves": {"H#1–C#2": 1.08, "H#1–Si#3": 0.11}, "direction_of_H#1's_move": "59° from the c axis", "isotopes_in_r²SCAN": [{"change": "D in place of H at H#1", "wavenumber_cm⁻¹": 2017, "shift_cm⁻¹": -724.7, "ratio_of_H's_to_D's": 1.359}, {"change": "¹³C in place of ¹²C at C#2", "wavenumber_cm⁻¹": 2734, "shift_cm⁻¹": -8.2}], "anharmonic_in_r²SCAN": {"fundamental_cm⁻¹": 2535, "change_from_the_harmonic_%": -7.6, "first_overtone_cm⁻¹": 4842, "fundamental_with_D_cm⁻¹": 1907, "ratio_of_H's_to_D's": 1.329, "change_in_C#2–H#1_in_Å_and_energy_in_eV": ["-0.292 2.182", "-0.146 0.383", "0.000 0.000", "0.146 0.199", "0.292 0.574", "0.438 0.932", "0.584 1.193"], "notes": ["Of the terms that are left out, the neighbours' giving way to its mean pull would by itself lower it by roughly 3%."]}, "by_method_cm⁻¹": {"r²SCAN": 2742, "HSE06": 2770, "PBEsol": 2599, "RPBE": 2677}, "methods'_range_as_%_of_their_mean": 6.4}, {"r²SCAN_wavenumber_cm⁻¹": 1041, "degeneracy": 1, "lies": "9% above the host's phonon bands", "motion": "H#1 moves across its bond to C#2: a bend, or wag.", "shares_of_its_kinetic_energy": {"H#1": 0.77, "Si#3": 0.1, "C#2": 0.04}, "moves_for_a_longest_of_1": {"H#1": "0.00 0.50 0.87", "C#2": "0.00 0.01 0.06", "Si#3": "0.00 -0.05 -0.05"}, "changes_of_bonds_with_those_moves": {"H#1–Si#3": 1.06}, "direction_of_H#1's_move": "30° from the c axis", "isotopes_in_r²SCAN": [{"change": "D in place of H at H#1", "no_value": "It then mixes with other modes, or no longer counts as local."}, {"change": "³⁰Si in place of ²⁸Si at Si#3", "wavenumber_cm⁻¹": 1037, "shift_cm⁻¹": -3.3}], "by_method_cm⁻¹": {"r²SCAN": 1041, "HSE06": 986, "PBEsol": 906, "RPBE": 923}, "methods'_range_as_%_of_their_mean": 14.0}], "light_atoms_in_r²SCAN": [{"atom": "H#1", "neighbours_Å": {"C#2": 1.113, "Si#3": 1.782}, "angle_between_them_°": 87, "principal_axes": [{"axis": "0.00 0.85 -0.53", "force_constant_eV/Å²": 25.8, "own_wavenumber_cm⁻¹": 2638, "quartiles_cm⁻¹": [2740, 2740, 2740]}, {"axis": "0.00 -0.53 -0.85", "force_constant_eV/Å²": 3.36, "own_wavenumber_cm⁻¹": 951, "quartiles_cm⁻¹": [1040, 1040, 1040]}, {"axis": "1.00 0.00 0.00", "force_constant_eV/Å²": 0.99, "own_wavenumber_cm⁻¹": 518, "quartiles_cm⁻¹": [270, 500, 630]}], "harmonic_zero_point_energy_saved_by_D_meV": 71}], "bonds_by_method_Å": {"H#1–C#2": {"r²SCAN": 1.113, "HSE06": 1.114, "PBEsol": 1.134, "RPBE": 1.122}}, "host_crystal": {"primitive_cell_Å": ["3.0779 0.0000 0.0000", "-1.5390 2.6655 0.0000", "0.0000 0.0000 10.0772"], "supercell_matrices": {"96 sites": [[4, 2, 0], [-2, 2, 0], [1, 2, 1]]}}, "run_times": ["r²SCAN relaxation, force constants and local modes, in VASP, in the small cell (97 atoms): 2,636 s on 16 vCPUs (Intel Xeon).", "HSE06 relaxation and displacements, in VASP, in the small cell (97 atoms): 1,227 s on 32 vCPUs (AMD EPYC).", "PBEsol relaxation and displacements, in VASP, in the small cell (97 atoms): 228 s on 16 vCPUs (AMD EPYC).", "RPBE relaxation and displacements, in VASP, in the small cell (97 atoms): 232 s on 16 vCPUs (AMD EPYC).", "r²SCAN single point at another spin, in VASP, in the small cell (97 atoms): 157 s on 16 vCPUs (AMD EPYC)."]}